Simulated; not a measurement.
{"series": "Thermal ALD from Mo(CH2CHCH2)Cp(CO)2 and O2", "what_changes": "the film or its face", "about": "These values are gathered from the members' own records, and the series may have further members that aren't given here. A pair of members is compared in the methods that have both. The methods disagree on it if two put it in opposite orders, each by more than any stated margin, and it's otherwise too close to tell if one is within that margin. Signs are counted likewise. A percentage is null where the mean size is within the margin. Agreement between methods doesn't show that they're right.", "quantities": [{"quantity": "the lowest temperature at which the film grows, limited or not, in K", "methods_and_checks": ["Our own mean-field simulations of thermal ALD on one face of the film, every 25 °C from 50 to 650 °C, with rate constants from plane-wave DFT: rev-vdW-DF2's structures and vibrations, and each functional's single points. Doses are 10 Pa of the precursor for 2 s and 100 Pa of each co-reactant for 10 s. optB88-vdW is close kin to rev-vdW-DF2, and RPBE has no dispersion, which can give a molecule a false barrier to landing. The model has only the film's own surface and buries free carbon only where a quantity says so, so it can miss the decomposition that ends a real window. It assumes that by-products never return, so that an uphill cycle can run, that a dose of Si or B limits itself, and that just one layer of a compound film can react in a cycle, and mixes freely. It also assumes that H and a co-reactant's own species don't crowd the precursor's, though in DFT's layers they do. Many windows rest on that, so a note gives rev-vdW-DF2's value with shared crowding where it differs. Each cycle has its own list of steps, whose choice can change a carbon-bearing precursor's growth hundreds of times, and decide whether there is any. A full layer can jam, since a step's products need their whole size in it, which can give a false lack of growth. Growth can be very sensitive to those sizes: making one residue 7% smaller cut one cycle's a hundredfold, and giving fragments that differ only in H their own sizes, in place of one, moved some onsets by over 200 K, in several functionals alike. Growth counts as the film's where it's near its composition, the precursor doesn't go on depositing with its residues, and no one foreign solid stays favoured, with over one atom a nm² of its foreign elements on the face, through all the doses (in unlimited growth, the precursor's) of the last cycle, or of most of the last ones where they swing. One usually is after some dose, so a real film may be impure. Growth doesn't count as self-limited where a longer dose of the precursor, or of a co-reactant with Al or Zn, was found to raise the deposit steeply, to several layers. All four functionals put every checked deposition from a halide, a carbonyl or RuO4 too far uphill, by about half of its enthalpy's mean size, so a lack of growth, or etching, may be false even where they agree. This model missed our pass mark against published processes (70% of each outcome right, and temperatures within 50 K, better than guessing their median and 75% in order). So did an earlier version, whose cases guided its changes. It ran at its own doses, on flat faces, and is fitted to no case, but wasn't built blind to any. Growth counted, self-limited or not, at any temperature that the paper tried, unless one foreign solid stayed favoured. The figures are rev-vdW-DF2's. Its new cases are too few for a pass. Of 6 processes that grew the metal, it grew it in 3, but all of those are just old cases with one more dose. In 6 that grew an oxide or a nitride, it grew no metal, but nothing else either. For 7 precursors, its temperatures of decomposition were a mean 219 K from the published ones (42% of the absolute temperature; +162 K with its sign), or 120 K (23%; +40 K) if their carbon can become graphite, against 85 K for guessing their median. Many of the published ones are only upper bounds, and one is disputed. On the old cases, which are no test of the changes, it grew the metal in 19 of the 24 that did (RPBE in 4, and rev-vdW-DF2 in 2 if every adsorbate crowds every other), and wrongly in 3 of the 11 that didn't. It was off by 78 K (16%; +58 K) in 18 lowest reported temperatures of growth, against 47 K for guessing, and by 267 K (50%; +255 K) in 8 of decomposition, or 126 K (24%; +37 K) with graphite, against 86 K. Temperatures outside 50 to 650 °C count as those ends, and without graphite 9 of the 15 precursors didn't decompose below 650 °C. Most of the processes that grew the metal burn the ligands of Ru, Rh or Ir, and none confirms the model's growth from a chloride, or of a silicide or an aluminide. The model also missed our pass mark on published processes for Co, Cu, Ni, Pt, W and four nitrides, with no silicide or aluminide among them. They were listed beforehand, but the model was then changed after runs on closely related cycles, and a few weren't calculated. In rev-vdW-DF2 it grew the metal in 13 of 15 that did (7 if every adsorbate crowds every other, and 4 in RPBE), though two of those were only a Cu precursor's own decomposition. The count stayed at 13 until more of nitrogen's steps were added, which made it 14, but that came after these results had been seen, so the gain is no test. It grew the metal in just 2 of 12 more that had been set aside as poorer tests. It grew a conducting nitride in 2 of 10 that did, and only from 450 °C. Of 28 that gave an oxide, another nitride or nothing, it wrongly grew the conductor in 11 (4 with that crowding), and nothing in 14. With O₂ or O₃ as the only co-reactant, all 12 processes of Co, Cu, Ni and W really gave oxides, but it gave the metal in 7. It was off by a mean 122 K (23% of the absolute temperature; +89 K with its sign) in 11 lowest reported temperatures of growth, most of all on the nitrides, against 79 K for guessing their median. In 11 temperatures of decomposition, many only bounds and none on Cu or Ni, it was off by 264 K (51%; +264 K), or 135 K (26%; +84 K) with graphite, against 66 K. Those figures count as 650 °C the 2 that didn't grow below that, and the 7 that didn't decompose (1 with graphite)."], "members": [{"member": "Mo(110)", "note": "With shared crowding, none. The cycles already deposit from 473 K in rev-vdW-DF2 (solid MoO2), 473 K in r²SCAN+rVV10 (solid MoO2), 498 K in optB88-vdW (solid MoO2) and 523 K in RPBE (solid Mo4O11), and only the favouring of that solid keeps this from counting. How much of it would form wasn't calculated. At 400 °C rev-vdW-DF2 favours solid C after Mo(CH2CHCH2)Cp(CO)2, by 0.78 eV an atom; and MoO2 after O2, by 1.51 eV an atom. The model keeps such atoms on top, for another dose to remove, so a real film may be less pure, or that solid. With O2 or O3 alone, all 12 checked published processes of Co, Cu, Ni and W gave oxides, which can't grow in these cycles, so the growth of metallic Mo is probably false. As the precursor lands, a ligand already lets go of much of its hold on the metal, so its binding includes that, and its first barriers aren't those of the whole molecule. Whether a search finds such a form is partly chance, and can make similar precursors' binding differ by over 2 eV. The precursor's carbon has no sink in the model's main runs, so any that stays shuts the face, and limits the growth by assumption. A lack of deposition by the precursor alone, or a window's upper end, is therefore no sign that it's stable. In the other limit, if its carbon can also become graphite with no barrier, which may be too easy, the precursor alone first goes on depositing at 525 °C in rev-vdW-DF2. Only bare C atoms and chains become graphite, so any other fragments can jam the face, and delay that by over 100 K. Near or below the simulated amounts of O*, DFT's layers rebuild the face or react, so their saturation is unsure, and a real face may go on reacting.", "rev-vdW-DF2": 648.0, "r²SCAN+rVV10": 698.0, "optB88-vdW": 673.0, "RPBE": 598.0}, {"member": "Mo(111)", "note": "With shared crowding, none. The cycles already deposit from 598 K in r²SCAN+rVV10 (solid MoO2) and 548 K in optB88-vdW (solid MoO2), and only the favouring of that solid keeps this from counting. How much of it would form wasn't calculated. At 350 °C rev-vdW-DF2 favours solid C after Mo(CH2CHCH2)Cp(CO)2, by 0.54 eV an atom; and MoO2 after O2, by 1.55 eV an atom. The model keeps such atoms on top, for another dose to remove, so a real film may be less pure, or that solid. With O2 or O3 alone, all 12 checked published processes of Co, Cu, Ni and W gave oxides, which can't grow in these cycles, so the growth of metallic Mo is probably false. As the precursor lands, a ligand already lets go of much of its hold on the metal, so its binding includes that, and its first barriers aren't those of the whole molecule. Whether a search finds such a form is partly chance, and can make similar precursors' binding differ by over 2 eV. The precursor's carbon has no sink in the model's main runs, so any that stays shuts the face, and limits the growth by assumption. A lack of deposition by the precursor alone, or a window's upper end, is therefore no sign that it's stable. In the other limit, if its carbon can also become graphite with no barrier, which may be too easy, the precursor alone first goes on depositing at 150 °C in rev-vdW-DF2. Only bare C atoms and chains become graphite, so any other fragments can jam the face, and delay that by over 100 K. MoO3 leaves as fast as its vapour pressure in the model allows at 625 to 650 °C in rev-vdW-DF2; 300 to 375 °C in RPBE. That rate is an upper bound, and the pressure can be several powers of ten off, so any etching, onset or end of growth there is unsure. Up to 400 °C the film is etched as MoO3 in only some functionals (375 to 400 °C in RPBE), so that may be their error. At 375 °C that gas's vapour pressure is about 1e-15 Pa in rev-vdW-DF2, 1e-18 Pa in r²SCAN+rVV10, 1e-16 Pa in optB88-vdW and 1e-4 Pa in RPBE. Near or below the simulated amounts of O*, DFT's layers rebuild the face or react, so their saturation is unsure, and a real face may go on reacting.", "rev-vdW-DF2": 573.0, "r²SCAN+rVV10": 623.0, "optB88-vdW": 623.0, "RPBE": 573.0}, {"member": "Mo(321)", "note": "With shared crowding, none. The cycles already deposit from 398 K in rev-vdW-DF2 (solid MoO2), 423 K in r²SCAN+rVV10 (solid MoO2) and 423 K in optB88-vdW (solid MoO2), and only the favouring of that solid keeps this from counting. How much of it would form wasn't calculated. At 350 °C rev-vdW-DF2 favours solid C after Mo(CH2CHCH2)Cp(CO)2, by 0.58 eV an atom; and MoO2 after O2, by 1.55 eV an atom. The model keeps such atoms on top, for another dose to remove, so a real film may be less pure, or that solid. With O2 or O3 alone, all 12 checked published processes of Co, Cu, Ni and W gave oxides, which can't grow in these cycles, so the growth of metallic Mo is probably false. In the model all sites are alike, and each fragment and top has the best place that was found, so on this face every site can act as the step's edge, and the terraces have no paths of their own. As the precursor lands, a ligand already lets go of much of its hold on the metal, so its binding includes that, and its first barriers aren't those of the whole molecule. Whether a search finds such a form is partly chance, and can make similar precursors' binding differ by over 2 eV. The precursor's carbon has no sink in the model's main runs, so any that stays shuts the face, and limits the growth by assumption. A lack of deposition by the precursor alone, or a window's upper end, is therefore no sign that it's stable. In the other limit, if its carbon can also become graphite with no barrier, which may be too easy, the precursor alone first goes on depositing at 150 °C in rev-vdW-DF2. Only bare C atoms and chains become graphite, so any other fragments can jam the face, and delay that by over 100 K. MoO3 leaves as fast as its vapour pressure in the model allows at 300 to 375 °C in RPBE. That rate is an upper bound, and the pressure can be several powers of ten off, so any etching, onset or end of growth there is unsure. At 150 °C in r²SCAN+rVV10 the cycles don't settle, but swing, and their mean is given. Such swings need the model's uniform layer, and may not be real. Up to 400 °C the film is etched as MoO3 in only some functionals (350 to 400 °C in RPBE), so that may be their error. At 350 °C that gas's vapour pressure is about 1e-16 Pa in rev-vdW-DF2, 1e-20 Pa in r²SCAN+rVV10, 1e-17 Pa in optB88-vdW and 1e-5 Pa in RPBE. Near or below the simulated amounts of C* and O*, DFT's layers rebuild the face or react, so their saturation is unsure, and a real face may go on reacting.", "rev-vdW-DF2": 573.0, "r²SCAN+rVV10": 623.0, "optB88-vdW": 573.0, "RPBE": 523.0}], "agreement": {"margin": 25.0, "all methods but RPBE": {"on_each_member's_sign": {"agree": 3, "disagree": 0}, "on_each_pair's_order": {"agree": 2, "disagree": 0, "too_close_to_tell": 1}}, "all methods": {"on_each_member's_sign": {"agree": 3, "disagree": 0}, "on_each_pair's_order": {"agree": 1, "disagree": 0, "too_close_to_tell": 2}}, "r²SCAN+rVV10 against rev-vdW-DF2": {"on_each_member's_sign": {"agree": 3, "disagree": 0}, "on_each_pair's_order": {"agree": 2, "disagree": 0, "too_close_to_tell": 1}, "mean_difference": 50.0, "mean_absolute_difference_as_percent_of_the_mean_size": 8.4, "mean_absolute_difference_in_changes_between_members_as_percent_of_their_mean_size": 0.0}, "optB88-vdW against rev-vdW-DF2": {"on_each_member's_sign": {"agree": 3, "disagree": 0}, "on_each_pair's_order": {"agree": 2, "disagree": 0, "too_close_to_tell": 1}, "mean_difference": 25.0, "mean_absolute_difference_as_percent_of_the_mean_size": 4.2, "mean_absolute_difference_in_changes_between_members_as_percent_of_their_mean_size": 66.7}, "RPBE against rev-vdW-DF2": {"on_each_member's_sign": {"agree": 3, "disagree": 0}, "on_each_pair's_order": {"agree": 1, "disagree": 0, "too_close_to_tell": 2}, "mean_difference": -33.3, "mean_absolute_difference_as_percent_of_the_mean_size": 5.6, "mean_absolute_difference_in_changes_between_members_as_percent_of_their_mean_size": 66.7}}}, {"quantity": "the lowest temperature at which one dose of the precursor by itself leaves a C atom a nm² in broken ligands, in K", "methods_and_checks": ["Our own mean-field simulations of thermal ALD on one face of the film, every 25 °C from 50 to 650 °C, with rate constants from plane-wave DFT: rev-vdW-DF2's structures and vibrations, and each functional's single points. Doses are 10 Pa of the precursor for 2 s and 100 Pa of each co-reactant for 10 s. optB88-vdW is close kin to rev-vdW-DF2, and RPBE has no dispersion, which can give a molecule a false barrier to landing. The model has only the film's own surface and buries free carbon only where a quantity says so, so it can miss the decomposition that ends a real window. It assumes that by-products never return, so that an uphill cycle can run, that a dose of Si or B limits itself, and that just one layer of a compound film can react in a cycle, and mixes freely. It also assumes that H and a co-reactant's own species don't crowd the precursor's, though in DFT's layers they do. Many windows rest on that, so a note gives rev-vdW-DF2's value with shared crowding where it differs. Each cycle has its own list of steps, whose choice can change a carbon-bearing precursor's growth hundreds of times, and decide whether there is any. A full layer can jam, since a step's products need their whole size in it, which can give a false lack of growth. Growth can be very sensitive to those sizes: making one residue 7% smaller cut one cycle's a hundredfold, and giving fragments that differ only in H their own sizes, in place of one, moved some onsets by over 200 K, in several functionals alike. Growth counts as the film's where it's near its composition, the precursor doesn't go on depositing with its residues, and no one foreign solid stays favoured, with over one atom a nm² of its foreign elements on the face, through all the doses (in unlimited growth, the precursor's) of the last cycle, or of most of the last ones where they swing. One usually is after some dose, so a real film may be impure. Growth doesn't count as self-limited where a longer dose of the precursor, or of a co-reactant with Al or Zn, was found to raise the deposit steeply, to several layers. All four functionals put every checked deposition from a halide, a carbonyl or RuO4 too far uphill, by about half of its enthalpy's mean size, so a lack of growth, or etching, may be false even where they agree. This model missed our pass mark against published processes (70% of each outcome right, and temperatures within 50 K, better than guessing their median and 75% in order). So did an earlier version, whose cases guided its changes. It ran at its own doses, on flat faces, and is fitted to no case, but wasn't built blind to any. Growth counted, self-limited or not, at any temperature that the paper tried, unless one foreign solid stayed favoured. The figures are rev-vdW-DF2's. Its new cases are too few for a pass. Of 6 processes that grew the metal, it grew it in 3, but all of those are just old cases with one more dose. In 6 that grew an oxide or a nitride, it grew no metal, but nothing else either. For 7 precursors, its temperatures of decomposition were a mean 219 K from the published ones (42% of the absolute temperature; +162 K with its sign), or 120 K (23%; +40 K) if their carbon can become graphite, against 85 K for guessing their median. Many of the published ones are only upper bounds, and one is disputed. On the old cases, which are no test of the changes, it grew the metal in 19 of the 24 that did (RPBE in 4, and rev-vdW-DF2 in 2 if every adsorbate crowds every other), and wrongly in 3 of the 11 that didn't. It was off by 78 K (16%; +58 K) in 18 lowest reported temperatures of growth, against 47 K for guessing, and by 267 K (50%; +255 K) in 8 of decomposition, or 126 K (24%; +37 K) with graphite, against 86 K. Temperatures outside 50 to 650 °C count as those ends, and without graphite 9 of the 15 precursors didn't decompose below 650 °C. Most of the processes that grew the metal burn the ligands of Ru, Rh or Ir, and none confirms the model's growth from a chloride, or of a silicide or an aluminide. The model also missed our pass mark on published processes for Co, Cu, Ni, Pt, W and four nitrides, with no silicide or aluminide among them. They were listed beforehand, but the model was then changed after runs on closely related cycles, and a few weren't calculated. In rev-vdW-DF2 it grew the metal in 13 of 15 that did (7 if every adsorbate crowds every other, and 4 in RPBE), though two of those were only a Cu precursor's own decomposition. The count stayed at 13 until more of nitrogen's steps were added, which made it 14, but that came after these results had been seen, so the gain is no test. It grew the metal in just 2 of 12 more that had been set aside as poorer tests. It grew a conducting nitride in 2 of 10 that did, and only from 450 °C. Of 28 that gave an oxide, another nitride or nothing, it wrongly grew the conductor in 11 (4 with that crowding), and nothing in 14. With O₂ or O₃ as the only co-reactant, all 12 processes of Co, Cu, Ni and W really gave oxides, but it gave the metal in 7. It was off by a mean 122 K (23% of the absolute temperature; +89 K with its sign) in 11 lowest reported temperatures of growth, most of all on the nitrides, against 79 K for guessing their median. In 11 temperatures of decomposition, many only bounds and none on Cu or Ni, it was off by 264 K (51%; +264 K), or 135 K (26%; +84 K) with graphite, against 66 K. Those figures count as 650 °C the 2 that didn't grow below that, and the 7 that didn't decompose (1 with graphite)."], "members": [{"member": "Mo(110)", "note": "Perhaps lower in rev-vdW-DF2, r²SCAN+rVV10, optB88-vdW and RPBE. As the precursor lands, a ligand already lets go of much of its hold on the metal, so its binding includes that, and its first barriers aren't those of the whole molecule. Whether a search finds such a form is partly chance, and can make similar precursors' binding differ by over 2 eV. The precursor's carbon has no sink in the model's main runs, so any that stays shuts the face, and limits the growth by assumption. A lack of deposition by the precursor alone, or a window's upper end, is therefore no sign that it's stable. In the other limit, if its carbon can also become graphite with no barrier, which may be too easy, the precursor alone first goes on depositing at 525 °C in rev-vdW-DF2. Only bare C atoms and chains become graphite, so any other fragments can jam the face, and delay that by over 100 K. Near or below the simulated amounts of O*, DFT's layers rebuild the face or react, so their saturation is unsure, and a real face may go on reacting."}, {"member": "Mo(111)", "note": "Perhaps lower in rev-vdW-DF2, r²SCAN+rVV10, optB88-vdW and RPBE. As the precursor lands, a ligand already lets go of much of its hold on the metal, so its binding includes that, and its first barriers aren't those of the whole molecule. Whether a search finds such a form is partly chance, and can make similar precursors' binding differ by over 2 eV. The precursor's carbon has no sink in the model's main runs, so any that stays shuts the face, and limits the growth by assumption. A lack of deposition by the precursor alone, or a window's upper end, is therefore no sign that it's stable. In the other limit, if its carbon can also become graphite with no barrier, which may be too easy, the precursor alone first goes on depositing at 150 °C in rev-vdW-DF2. Only bare C atoms and chains become graphite, so any other fragments can jam the face, and delay that by over 100 K. Near or below the simulated amounts of O*, DFT's layers rebuild the face or react, so their saturation is unsure, and a real face may go on reacting."}, {"member": "Mo(321)", "note": "Perhaps lower in rev-vdW-DF2, r²SCAN+rVV10, optB88-vdW and RPBE. In the model all sites are alike, and each fragment and top has the best place that was found, so on this face every site can act as the step's edge, and the terraces have no paths of their own. As the precursor lands, a ligand already lets go of much of its hold on the metal, so its binding includes that, and its first barriers aren't those of the whole molecule. Whether a search finds such a form is partly chance, and can make similar precursors' binding differ by over 2 eV. The precursor's carbon has no sink in the model's main runs, so any that stays shuts the face, and limits the growth by assumption. A lack of deposition by the precursor alone, or a window's upper end, is therefore no sign that it's stable. In the other limit, if its carbon can also become graphite with no barrier, which may be too easy, the precursor alone first goes on depositing at 150 °C in rev-vdW-DF2. Only bare C atoms and chains become graphite, so any other fragments can jam the face, and delay that by over 100 K. Near or below the simulated amounts of C* and O*, DFT's layers rebuild the face or react, so their saturation is unsure, and a real face may go on reacting."}]}, {"quantity": "the lowest temperature at which the precursor by itself goes on depositing if its carbon can also become graphite with no barrier, in K", "methods_and_checks": ["Our own mean-field simulations of thermal ALD on one face of the film, every 25 °C from 50 to 650 °C, with rate constants from plane-wave DFT: rev-vdW-DF2's structures and vibrations, and each functional's single points. Doses are 10 Pa of the precursor for 2 s and 100 Pa of each co-reactant for 10 s. optB88-vdW is close kin to rev-vdW-DF2, and RPBE has no dispersion, which can give a molecule a false barrier to landing. The model has only the film's own surface and buries free carbon only where a quantity says so, so it can miss the decomposition that ends a real window. It assumes that by-products never return, so that an uphill cycle can run, that a dose of Si or B limits itself, and that just one layer of a compound film can react in a cycle, and mixes freely. It also assumes that H and a co-reactant's own species don't crowd the precursor's, though in DFT's layers they do. Many windows rest on that, so a note gives rev-vdW-DF2's value with shared crowding where it differs. Each cycle has its own list of steps, whose choice can change a carbon-bearing precursor's growth hundreds of times, and decide whether there is any. A full layer can jam, since a step's products need their whole size in it, which can give a false lack of growth. Growth can be very sensitive to those sizes: making one residue 7% smaller cut one cycle's a hundredfold, and giving fragments that differ only in H their own sizes, in place of one, moved some onsets by over 200 K, in several functionals alike. Growth counts as the film's where it's near its composition, the precursor doesn't go on depositing with its residues, and no one foreign solid stays favoured, with over one atom a nm² of its foreign elements on the face, through all the doses (in unlimited growth, the precursor's) of the last cycle, or of most of the last ones where they swing. One usually is after some dose, so a real film may be impure. Growth doesn't count as self-limited where a longer dose of the precursor, or of a co-reactant with Al or Zn, was found to raise the deposit steeply, to several layers. All four functionals put every checked deposition from a halide, a carbonyl or RuO4 too far uphill, by about half of its enthalpy's mean size, so a lack of growth, or etching, may be false even where they agree. This model missed our pass mark against published processes (70% of each outcome right, and temperatures within 50 K, better than guessing their median and 75% in order). So did an earlier version, whose cases guided its changes. It ran at its own doses, on flat faces, and is fitted to no case, but wasn't built blind to any. Growth counted, self-limited or not, at any temperature that the paper tried, unless one foreign solid stayed favoured. The figures are rev-vdW-DF2's. Its new cases are too few for a pass. Of 6 processes that grew the metal, it grew it in 3, but all of those are just old cases with one more dose. In 6 that grew an oxide or a nitride, it grew no metal, but nothing else either. For 7 precursors, its temperatures of decomposition were a mean 219 K from the published ones (42% of the absolute temperature; +162 K with its sign), or 120 K (23%; +40 K) if their carbon can become graphite, against 85 K for guessing their median. Many of the published ones are only upper bounds, and one is disputed. On the old cases, which are no test of the changes, it grew the metal in 19 of the 24 that did (RPBE in 4, and rev-vdW-DF2 in 2 if every adsorbate crowds every other), and wrongly in 3 of the 11 that didn't. It was off by 78 K (16%; +58 K) in 18 lowest reported temperatures of growth, against 47 K for guessing, and by 267 K (50%; +255 K) in 8 of decomposition, or 126 K (24%; +37 K) with graphite, against 86 K. Temperatures outside 50 to 650 °C count as those ends, and without graphite 9 of the 15 precursors didn't decompose below 650 °C. Most of the processes that grew the metal burn the ligands of Ru, Rh or Ir, and none confirms the model's growth from a chloride, or of a silicide or an aluminide. The model also missed our pass mark on published processes for Co, Cu, Ni, Pt, W and four nitrides, with no silicide or aluminide among them. They were listed beforehand, but the model was then changed after runs on closely related cycles, and a few weren't calculated. In rev-vdW-DF2 it grew the metal in 13 of 15 that did (7 if every adsorbate crowds every other, and 4 in RPBE), though two of those were only a Cu precursor's own decomposition. The count stayed at 13 until more of nitrogen's steps were added, which made it 14, but that came after these results had been seen, so the gain is no test. It grew the metal in just 2 of 12 more that had been set aside as poorer tests. It grew a conducting nitride in 2 of 10 that did, and only from 450 °C. Of 28 that gave an oxide, another nitride or nothing, it wrongly grew the conductor in 11 (4 with that crowding), and nothing in 14. With O₂ or O₃ as the only co-reactant, all 12 processes of Co, Cu, Ni and W really gave oxides, but it gave the metal in 7. It was off by a mean 122 K (23% of the absolute temperature; +89 K with its sign) in 11 lowest reported temperatures of growth, most of all on the nitrides, against 79 K for guessing their median. In 11 temperatures of decomposition, many only bounds and none on Cu or Ni, it was off by 264 K (51%; +264 K), or 135 K (26%; +84 K) with graphite, against 66 K. Those figures count as 650 °C the 2 that didn't grow below that, and the 7 that didn't decompose (1 with graphite)."], "members": [{"member": "Mo(110)", "note": "With shared crowding, 748 K. As the precursor lands, a ligand already lets go of much of its hold on the metal, so its binding includes that, and its first barriers aren't those of the whole molecule. Whether a search finds such a form is partly chance, and can make similar precursors' binding differ by over 2 eV. The precursor's carbon has no sink in the model's main runs, so any that stays shuts the face, and limits the growth by assumption. A lack of deposition by the precursor alone, or a window's upper end, is therefore no sign that it's stable. In the other limit, if its carbon can also become graphite with no barrier, which may be too easy, the precursor alone first goes on depositing at 525 °C in rev-vdW-DF2. Only bare C atoms and chains become graphite, so any other fragments can jam the face, and delay that by over 100 K. Near or below the simulated amounts of O*, DFT's layers rebuild the face or react, so their saturation is unsure, and a real face may go on reacting.", "rev-vdW-DF2": 798.0, "r²SCAN+rVV10": 873.0, "optB88-vdW": 823.0, "RPBE": 598.0}, {"member": "Mo(111)", "note": "No temperature can be given in RPBE. With shared crowding, 448 K. As the precursor lands, a ligand already lets go of much of its hold on the metal, so its binding includes that, and its first barriers aren't those of the whole molecule. Whether a search finds such a form is partly chance, and can make similar precursors' binding differ by over 2 eV. The precursor's carbon has no sink in the model's main runs, so any that stays shuts the face, and limits the growth by assumption. A lack of deposition by the precursor alone, or a window's upper end, is therefore no sign that it's stable. In the other limit, if its carbon can also become graphite with no barrier, which may be too easy, the precursor alone first goes on depositing at 150 °C in rev-vdW-DF2. Only bare C atoms and chains become graphite, so any other fragments can jam the face, and delay that by over 100 K. Near or below the simulated amounts of O*, DFT's layers rebuild the face or react, so their saturation is unsure, and a real face may go on reacting.", "rev-vdW-DF2": 423.0, "r²SCAN+rVV10": 423.0, "optB88-vdW": 423.0}, {"member": "Mo(321)", "note": "In the model all sites are alike, and each fragment and top has the best place that was found, so on this face every site can act as the step's edge, and the terraces have no paths of their own. As the precursor lands, a ligand already lets go of much of its hold on the metal, so its binding includes that, and its first barriers aren't those of the whole molecule. Whether a search finds such a form is partly chance, and can make similar precursors' binding differ by over 2 eV. The precursor's carbon has no sink in the model's main runs, so any that stays shuts the face, and limits the growth by assumption. A lack of deposition by the precursor alone, or a window's upper end, is therefore no sign that it's stable. In the other limit, if its carbon can also become graphite with no barrier, which may be too easy, the precursor alone first goes on depositing at 150 °C in rev-vdW-DF2. Only bare C atoms and chains become graphite, so any other fragments can jam the face, and delay that by over 100 K. Near or below the simulated amounts of C* and O*, DFT's layers rebuild the face or react, so their saturation is unsure, and a real face may go on reacting.", "rev-vdW-DF2": 423.0, "r²SCAN+rVV10": 448.0, "optB88-vdW": 423.0, "RPBE": 523.0}], "agreement": {"margin": 25.0, "all methods but RPBE": {"on_each_member's_sign": {"agree": 3, "disagree": 0}, "on_each_pair's_order": {"agree": 2, "disagree": 0, "too_close_to_tell": 1}}, "all methods": {"on_each_member's_sign": {"agree": 3, "disagree": 0}, "on_each_pair's_order": {"agree": 2, "disagree": 0, "too_close_to_tell": 1}}, "r²SCAN+rVV10 against rev-vdW-DF2": {"on_each_member's_sign": {"agree": 3, "disagree": 0}, "on_each_pair's_order": {"agree": 2, "disagree": 0, "too_close_to_tell": 1}, "mean_difference": 33.3, "mean_absolute_difference_as_percent_of_the_mean_size": 6.1, "mean_absolute_difference_in_changes_between_members_as_percent_of_their_mean_size": 20.0}, "optB88-vdW against rev-vdW-DF2": {"on_each_member's_sign": {"agree": 3, "disagree": 0}, "on_each_pair's_order": {"agree": 2, "disagree": 0, "too_close_to_tell": 1}, "mean_difference": 8.33, "mean_absolute_difference_as_percent_of_the_mean_size": 1.5, "mean_absolute_difference_in_changes_between_members_as_percent_of_their_mean_size": 6.7}, "RPBE against rev-vdW-DF2": {"on_each_member's_sign": {"agree": 2, "disagree": 0}, "on_each_pair's_order": {"agree": 1, "disagree": 0}, "mean_difference": -50.0, "mean_absolute_difference_as_percent_of_the_mean_size": 24.6, "mean_absolute_difference_in_changes_between_members_as_percent_of_their_mean_size": 80.0}}}, {"quantity": "the width of the film's window of self-limited growth up to 400 °C, in K (25 for each temperature in it)", "methods_and_checks": ["Our own mean-field simulations of thermal ALD on one face of the film, every 25 °C from 50 to 650 °C, with rate constants from plane-wave DFT: rev-vdW-DF2's structures and vibrations, and each functional's single points. Doses are 10 Pa of the precursor for 2 s and 100 Pa of each co-reactant for 10 s. optB88-vdW is close kin to rev-vdW-DF2, and RPBE has no dispersion, which can give a molecule a false barrier to landing. The model has only the film's own surface and buries free carbon only where a quantity says so, so it can miss the decomposition that ends a real window. It assumes that by-products never return, so that an uphill cycle can run, that a dose of Si or B limits itself, and that just one layer of a compound film can react in a cycle, and mixes freely. It also assumes that H and a co-reactant's own species don't crowd the precursor's, though in DFT's layers they do. Many windows rest on that, so a note gives rev-vdW-DF2's value with shared crowding where it differs. Each cycle has its own list of steps, whose choice can change a carbon-bearing precursor's growth hundreds of times, and decide whether there is any. A full layer can jam, since a step's products need their whole size in it, which can give a false lack of growth. Growth can be very sensitive to those sizes: making one residue 7% smaller cut one cycle's a hundredfold, and giving fragments that differ only in H their own sizes, in place of one, moved some onsets by over 200 K, in several functionals alike. Growth counts as the film's where it's near its composition, the precursor doesn't go on depositing with its residues, and no one foreign solid stays favoured, with over one atom a nm² of its foreign elements on the face, through all the doses (in unlimited growth, the precursor's) of the last cycle, or of most of the last ones where they swing. One usually is after some dose, so a real film may be impure. Growth doesn't count as self-limited where a longer dose of the precursor, or of a co-reactant with Al or Zn, was found to raise the deposit steeply, to several layers. All four functionals put every checked deposition from a halide, a carbonyl or RuO4 too far uphill, by about half of its enthalpy's mean size, so a lack of growth, or etching, may be false even where they agree. This model missed our pass mark against published processes (70% of each outcome right, and temperatures within 50 K, better than guessing their median and 75% in order). So did an earlier version, whose cases guided its changes. It ran at its own doses, on flat faces, and is fitted to no case, but wasn't built blind to any. Growth counted, self-limited or not, at any temperature that the paper tried, unless one foreign solid stayed favoured. The figures are rev-vdW-DF2's. Its new cases are too few for a pass. Of 6 processes that grew the metal, it grew it in 3, but all of those are just old cases with one more dose. In 6 that grew an oxide or a nitride, it grew no metal, but nothing else either. For 7 precursors, its temperatures of decomposition were a mean 219 K from the published ones (42% of the absolute temperature; +162 K with its sign), or 120 K (23%; +40 K) if their carbon can become graphite, against 85 K for guessing their median. Many of the published ones are only upper bounds, and one is disputed. On the old cases, which are no test of the changes, it grew the metal in 19 of the 24 that did (RPBE in 4, and rev-vdW-DF2 in 2 if every adsorbate crowds every other), and wrongly in 3 of the 11 that didn't. It was off by 78 K (16%; +58 K) in 18 lowest reported temperatures of growth, against 47 K for guessing, and by 267 K (50%; +255 K) in 8 of decomposition, or 126 K (24%; +37 K) with graphite, against 86 K. Temperatures outside 50 to 650 °C count as those ends, and without graphite 9 of the 15 precursors didn't decompose below 650 °C. Most of the processes that grew the metal burn the ligands of Ru, Rh or Ir, and none confirms the model's growth from a chloride, or of a silicide or an aluminide. The model also missed our pass mark on published processes for Co, Cu, Ni, Pt, W and four nitrides, with no silicide or aluminide among them. They were listed beforehand, but the model was then changed after runs on closely related cycles, and a few weren't calculated. In rev-vdW-DF2 it grew the metal in 13 of 15 that did (7 if every adsorbate crowds every other, and 4 in RPBE), though two of those were only a Cu precursor's own decomposition. The count stayed at 13 until more of nitrogen's steps were added, which made it 14, but that came after these results had been seen, so the gain is no test. It grew the metal in just 2 of 12 more that had been set aside as poorer tests. It grew a conducting nitride in 2 of 10 that did, and only from 450 °C. Of 28 that gave an oxide, another nitride or nothing, it wrongly grew the conductor in 11 (4 with that crowding), and nothing in 14. With O₂ or O₃ as the only co-reactant, all 12 processes of Co, Cu, Ni and W really gave oxides, but it gave the metal in 7. It was off by a mean 122 K (23% of the absolute temperature; +89 K with its sign) in 11 lowest reported temperatures of growth, most of all on the nitrides, against 79 K for guessing their median. In 11 temperatures of decomposition, many only bounds and none on Cu or Ni, it was off by 264 K (51%; +264 K), or 135 K (26%; +84 K) with graphite, against 66 K. Those figures count as 650 °C the 2 that didn't grow below that, and the 7 that didn't decompose (1 with graphite)."], "members": [{"member": "Mo(110)", "note": "With shared crowding, 0 K. At 400 °C rev-vdW-DF2 favours solid C after Mo(CH2CHCH2)Cp(CO)2, by 0.78 eV an atom; and MoO2 after O2, by 1.51 eV an atom. The model keeps such atoms on top, for another dose to remove, so a real film may be less pure, or that solid. With O2 or O3 alone, all 12 checked published processes of Co, Cu, Ni and W gave oxides, which can't grow in these cycles, so the growth of metallic Mo is probably false. As the precursor lands, a ligand already lets go of much of its hold on the metal, so its binding includes that, and its first barriers aren't those of the whole molecule. Whether a search finds such a form is partly chance, and can make similar precursors' binding differ by over 2 eV. The precursor's carbon has no sink in the model's main runs, so any that stays shuts the face, and limits the growth by assumption. A lack of deposition by the precursor alone, or a window's upper end, is therefore no sign that it's stable. In the other limit, if its carbon can also become graphite with no barrier, which may be too easy, the precursor alone first goes on depositing at 525 °C in rev-vdW-DF2. Only bare C atoms and chains become graphite, so any other fragments can jam the face, and delay that by over 100 K. Near or below the simulated amounts of O*, DFT's layers rebuild the face or react, so their saturation is unsure, and a real face may go on reacting.", "rev-vdW-DF2": 50.0, "r²SCAN+rVV10": 0.0, "optB88-vdW": 25.0, "RPBE": 100.0}, {"member": "Mo(111)", "note": "With shared crowding, 0 K. The precursor's own deposition leaves 0 K of rev-vdW-DF2's window if its carbon can also become graphite with no barrier. At 350 °C rev-vdW-DF2 favours solid C after Mo(CH2CHCH2)Cp(CO)2, by 0.54 eV an atom; and MoO2 after O2, by 1.55 eV an atom. The model keeps such atoms on top, for another dose to remove, so a real film may be less pure, or that solid. With O2 or O3 alone, all 12 checked published processes of Co, Cu, Ni and W gave oxides, which can't grow in these cycles, so the growth of metallic Mo is probably false. As the precursor lands, a ligand already lets go of much of its hold on the metal, so its binding includes that, and its first barriers aren't those of the whole molecule. Whether a search finds such a form is partly chance, and can make similar precursors' binding differ by over 2 eV. The precursor's carbon has no sink in the model's main runs, so any that stays shuts the face, and limits the growth by assumption. A lack of deposition by the precursor alone, or a window's upper end, is therefore no sign that it's stable. In the other limit, if its carbon can also become graphite with no barrier, which may be too easy, the precursor alone first goes on depositing at 150 °C in rev-vdW-DF2. Only bare C atoms and chains become graphite, so any other fragments can jam the face, and delay that by over 100 K. MoO3 leaves as fast as its vapour pressure in the model allows at 625 to 650 °C in rev-vdW-DF2; 300 to 375 °C in RPBE. That rate is an upper bound, and the pressure can be several powers of ten off, so any etching, onset or end of growth there is unsure. Up to 400 °C the film is etched as MoO3 in only some functionals (375 to 400 °C in RPBE), so that may be their error. At 375 °C that gas's vapour pressure is about 1e-15 Pa in rev-vdW-DF2, 1e-18 Pa in r²SCAN+rVV10, 1e-16 Pa in optB88-vdW and 1e-4 Pa in RPBE. Near or below the simulated amounts of O*, DFT's layers rebuild the face or react, so their saturation is unsure, and a real face may go on reacting.", "rev-vdW-DF2": 125.0, "r²SCAN+rVV10": 75.0, "optB88-vdW": 75.0, "RPBE": 75.0}, {"member": "Mo(321)", "note": "With shared crowding, 0 K. The precursor's own deposition leaves 100 K of rev-vdW-DF2's window if its carbon can also become graphite with no barrier. At 350 °C rev-vdW-DF2 favours solid C after Mo(CH2CHCH2)Cp(CO)2, by 0.58 eV an atom; and MoO2 after O2, by 1.55 eV an atom. The model keeps such atoms on top, for another dose to remove, so a real film may be less pure, or that solid. With O2 or O3 alone, all 12 checked published processes of Co, Cu, Ni and W gave oxides, which can't grow in these cycles, so the growth of metallic Mo is probably false. In the model all sites are alike, and each fragment and top has the best place that was found, so on this face every site can act as the step's edge, and the terraces have no paths of their own. As the precursor lands, a ligand already lets go of much of its hold on the metal, so its binding includes that, and its first barriers aren't those of the whole molecule. Whether a search finds such a form is partly chance, and can make similar precursors' binding differ by over 2 eV. The precursor's carbon has no sink in the model's main runs, so any that stays shuts the face, and limits the growth by assumption. A lack of deposition by the precursor alone, or a window's upper end, is therefore no sign that it's stable. In the other limit, if its carbon can also become graphite with no barrier, which may be too easy, the precursor alone first goes on depositing at 150 °C in rev-vdW-DF2. Only bare C atoms and chains become graphite, so any other fragments can jam the face, and delay that by over 100 K. MoO3 leaves as fast as its vapour pressure in the model allows at 300 to 375 °C in RPBE. That rate is an upper bound, and the pressure can be several powers of ten off, so any etching, onset or end of growth there is unsure. At 150 °C in r²SCAN+rVV10 the cycles don't settle, but swing, and their mean is given. Such swings need the model's uniform layer, and may not be real. Up to 400 °C the film is etched as MoO3 in only some functionals (350 to 400 °C in RPBE), so that may be their error. At 350 °C that gas's vapour pressure is about 1e-16 Pa in rev-vdW-DF2, 1e-20 Pa in r²SCAN+rVV10, 1e-17 Pa in optB88-vdW and 1e-5 Pa in RPBE. Near or below the simulated amounts of C* and O*, DFT's layers rebuild the face or react, so their saturation is unsure, and a real face may go on reacting.", "rev-vdW-DF2": 125.0, "r²SCAN+rVV10": 75.0, "optB88-vdW": 125.0, "RPBE": 100.0}], "agreement": {"margin": 25.0, "all methods but RPBE": {"on_each_member's_sign": {"agree": 2, "disagree": 0, "too_close_to_tell": 1}, "on_each_pair's_order": {"agree": 2, "disagree": 0, "too_close_to_tell": 1}}, "all methods": {"on_each_member's_sign": {"agree": 2, "disagree": 0, "too_close_to_tell": 1}, "on_each_pair's_order": {"agree": 0, "disagree": 0, "too_close_to_tell": 3}}, "r²SCAN+rVV10 against rev-vdW-DF2": {"on_each_member's_sign": {"agree": 2, "disagree": 0, "too_close_to_tell": 1}, "on_each_pair's_order": {"agree": 2, "disagree": 0, "too_close_to_tell": 1}, "mean_difference": -50.0, "mean_absolute_difference_as_percent_of_the_mean_size": 50.0, "mean_absolute_difference_in_changes_between_members_as_percent_of_their_mean_size": 0.0}, "optB88-vdW against rev-vdW-DF2": {"on_each_member's_sign": {"agree": 2, "disagree": 0, "too_close_to_tell": 1}, "on_each_pair's_order": {"agree": 2, "disagree": 0, "too_close_to_tell": 1}, "mean_difference": -25.0, "mean_absolute_difference_as_percent_of_the_mean_size": 25.0, "mean_absolute_difference_in_changes_between_members_as_percent_of_their_mean_size": 66.7}, "RPBE against rev-vdW-DF2": {"on_each_member's_sign": {"agree": 3, "disagree": 0}, "on_each_pair's_order": {"agree": 0, "disagree": 0, "too_close_to_tell": 3}, "mean_difference": -8.33, "mean_absolute_difference_as_percent_of_the_mean_size": 41.7, "mean_absolute_difference_in_changes_between_members_as_percent_of_their_mean_size": 133.3}}}]}